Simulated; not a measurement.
{"formula": "Ga2GeS4", "space_group": "Cccm", "property": "effective masses", "method": {"name": "r²SCAN without spin–orbit coupling or phonons, as the bare bands' conductivity masses, averaged over each edge's carriers at 300 K", "program": "The DFT code and BoltzTraP2 26.3.1", "known_error": "In our tests against HSE06 with spin–orbit coupling, r²SCAN's mean masses were 8% off for the electrons of 12 semiconductors and 13% off for the holes of nine, which were mostly too light."}, "notes": ["A carrier's mass is the harmonic mean over directions.", "The distance to the next band is the least at one k-point, among the states within 0.1 eV of the edge.", "Coordinates of k are in the reciprocal axes of the conventional cell.", "The remaining notes are on the crystal's structure and ground state.", "The gap in r²SCAN is typically 20 to 30% too narrow, by our tests."], "caution": "The crystal's structure or ground state is in some doubt; see the notes after the results.", "values": {"electron_mass_mₑ": 0.62, "electron_masses_by_direction_mₑ": {"along b": 0.35, "along a": 0.91, "along c": 1.2}, "electron_density_of_states_mass_mₑ": 2.7, "effective_density_of_conduction_states_at_300_K_per_cm3": 1.1e+20, "conduction_bottom_at": "near k = (0.17, 0.83, 0.5)", "distance_to_the_next_conduction_band_eV": 0.0, "hole_mass_mₑ": 0.59, "hole_masses_by_direction_mₑ": {"along c": 0.27, "along b": 1.1, "along a": 2.1}, "hole_density_of_states_mass_mₑ": 1.2, "effective_density_of_valence_states_at_300_K_per_cm3": 3.5e+19, "valence_top_at": "near k = (0.17, 1, 0)", "distance_to_the_next_valence_band_eV": 0.0}, "structure": {"cell": {"a": 6.009, "b": 9.912, "c": 9.918}, "sites": [["Ge", "4a", 0, 0, 0.25], ["Ga", "8l", 0.002, 0.2682, 0], ["S", "8k", 0.25, 0.25, 0.1741], ["S", "8l", 0.2237, 0.9224, 0]], "relaxed_in": "r²SCAN", "starting_structure": "a guess, made by putting other elements into a known structure and scaling its cell"}, "ground_state": {"method": "r²SCAN", "program": "dft", "energy_above_hull_meV_per_atom": 135, "magnetic_order": "none"}, "notes_on_the_results": {"notes": ["The remaining notes are on the crystal's structure and ground state.", "The crystal's relaxation moved far from the starting structure."]}, "run_times": {"this_property": ["r²SCAN single point with band energies, 2 runs (14 atoms, 32 k-points): 10 s (bands at 2 k-points) and 19 s (bands at 40 k-points) on 4 vCPUs (AMD EPYC).", "r²SCAN single point with band energies, 5 runs (14 atoms, 32 k-points): from 12 s (bands at 260 k-points) to 33 s (bands at 320 k-points) on 16 vCPUs (AMD EPYC), summing to 1.7 min.", "BoltzTraP2, band interpolation and Boltzmann transport (14 atoms, 7 bands, 752 irreducible k-points): 16 s on 4 vCPUs (Intel Xeon).", "Together these used 30 vCPU-minutes."]}}